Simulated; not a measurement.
{"series": "Diffusion of Nb in place of Si, with one Si vacancy, along grain boundaries of NiSi (MnP type)", "what_changes": "the boundary", "about": "These values are gathered from the members' own records, and the series may have further members that aren't given here. A pair of members is compared in the methods that have both. The methods disagree on it if two put it in opposite orders, each by more than any stated margin, and it's otherwise too close to tell if one is within that margin. Signs are counted likewise. A percentage is null where the mean size is within the margin. Agreement between methods doesn't show that they're right.", "quantities": [{"quantity": "migration barrier in the easiest direction, in eV", "methods_and_checks": ["r²SCAN forms and saddles in the DFT code, from a learned potential's search, with the other methods as single points on those structures, scaled to their own lattices. They're at 0 K, with one defect in a small periodic cell. Each migration barrier counts from the lowest state in its own cell, so a boundary that binds the mover can have a higher one than the crystal and still carry more. A migration barrier leaves out the cost of forming the defect. Antisites weren't sought beside a guest, while one of the host's own defects stands for any small group that was found with that atom less or more. Too few measurements could be compared to pass or fail our migration barriers in conducting compounds. The mean error of r²SCAN was 1.56 eV for 3 loosely measured activation energies of guests in films of TiN (205% of their size, with all of ours too high). Such measurements disagree widely, and a film may have open gaps between its grains."], "members": [{"member": "(011) twin boundary", "r²SCAN": 1.81, "PBEsol": 1.95, "RPBE": 1.65}, {"member": "(110) twin boundary", "r²SCAN": 2.0, "PBEsol": 2.13, "RPBE": 1.86}], "agreement": {"margin": 0.05, "all methods": {"on_each_member's_sign": {"agree": 2, "disagree": 0}, "on_each_pair's_order": {"agree": 1, "disagree": 0}}, "PBEsol against r²SCAN": {"on_each_member's_sign": {"agree": 2, "disagree": 0}, "on_each_pair's_order": {"agree": 1, "disagree": 0}, "mean_difference": 0.135, "mean_absolute_difference_as_percent_of_the_mean_size": 7.1, "mean_absolute_difference_in_changes_between_members_as_percent_of_their_mean_size": 5.3}, "RPBE against r²SCAN": {"on_each_member's_sign": {"agree": 2, "disagree": 0}, "on_each_pair's_order": {"agree": 1, "disagree": 0}, "mean_difference": -0.15, "mean_absolute_difference_as_percent_of_the_mean_size": 7.9, "mean_absolute_difference_in_changes_between_members_as_percent_of_their_mean_size": 10.5}}}, {"quantity": "segregation energy of the lowest state, in eV (negative where it's bound)", "methods_and_checks": ["r²SCAN forms and saddles in the DFT code, from a learned potential's search, with the other methods as single points on those structures, scaled to their own lattices. They're at 0 K, with one defect in a small periodic cell. Each migration barrier counts from the lowest state in its own cell, so a boundary that binds the mover can have a higher one than the crystal and still carry more. A migration barrier leaves out the cost of forming the defect. Antisites weren't sought beside a guest, while one of the host's own defects stands for any small group that was found with that atom less or more. Too few measurements could be compared to pass or fail our migration barriers in conducting compounds. The mean error of r²SCAN was 1.56 eV for 3 loosely measured activation energies of guests in films of TiN (205% of their size, with all of ours too high). Such measurements disagree widely, and a film may have open gaps between its grains. "], "members": [{"member": "(011) twin boundary", "r²SCAN": -0.63, "PBEsol": -0.73, "RPBE": -0.58}, {"member": "(110) twin boundary", "r²SCAN": -1.67, "PBEsol": -1.65, "RPBE": -1.52}], "agreement": {"margin": 0.05, "all methods": {"on_each_member's_sign": {"agree": 2, "disagree": 0}, "on_each_pair's_order": {"agree": 1, "disagree": 0}}, "PBEsol against r²SCAN": {"on_each_member's_sign": {"agree": 2, "disagree": 0}, "on_each_pair's_order": {"agree": 1, "disagree": 0}, "mean_difference": -0.04, "mean_absolute_difference_as_percent_of_the_mean_size": 5.2, "mean_absolute_difference_in_changes_between_members_as_percent_of_their_mean_size": 11.5}, "RPBE against r²SCAN": {"on_each_member's_sign": {"agree": 2, "disagree": 0}, "on_each_pair's_order": {"agree": 1, "disagree": 0}, "mean_difference": 0.1, "mean_absolute_difference_as_percent_of_the_mean_size": 8.7, "mean_absolute_difference_in_changes_between_members_as_percent_of_their_mean_size": 9.6}}}, {"quantity": "migration barrier in the easiest direction less the perfect crystal's, in eV", "methods_and_checks": ["r²SCAN forms and saddles in the DFT code, from a learned potential's search, with the other methods as single points on those structures, scaled to their own lattices. They're at 0 K, with one defect in a small periodic cell. Each migration barrier counts from the lowest state in its own cell, so a boundary that binds the mover can have a higher one than the crystal and still carry more. A migration barrier leaves out the cost of forming the defect. Antisites weren't sought beside a guest, while one of the host's own defects stands for any small group that was found with that atom less or more. Too few measurements could be compared to pass or fail our migration barriers in conducting compounds. The mean error of r²SCAN was 1.56 eV for 3 loosely measured activation energies of guests in films of TiN (205% of their size, with all of ours too high). Such measurements disagree widely, and a film may have open gaps between its grains."], "members": [{"member": "(011) twin boundary", "r²SCAN": 0.68, "PBEsol": 0.85, "RPBE": 0.61}, {"member": "(110) twin boundary", "r²SCAN": 0.87, "PBEsol": 1.04, "RPBE": 0.83}], "agreement": {"margin": 0.05, "all methods": {"on_each_member's_sign": {"agree": 2, "disagree": 0}, "on_each_pair's_order": {"agree": 1, "disagree": 0}}, "PBEsol against r²SCAN": {"on_each_member's_sign": {"agree": 2, "disagree": 0}, "on_each_pair's_order": {"agree": 1, "disagree": 0}, "mean_difference": 0.17, "mean_absolute_difference_as_percent_of_the_mean_size": 21.9, "mean_absolute_difference_in_changes_between_members_as_percent_of_their_mean_size": 0.0}, "RPBE against r²SCAN": {"on_each_member's_sign": {"agree": 2, "disagree": 0}, "on_each_pair's_order": {"agree": 1, "disagree": 0}, "mean_difference": -0.055, "mean_absolute_difference_as_percent_of_the_mean_size": 7.1, "mean_absolute_difference_in_changes_between_members_as_percent_of_their_mean_size": 15.8}}}, {"quantity": "activation energy of that mover's dilute flux in the easiest direction less the perfect crystal's, in eV (with the segregation energy counted)", "methods_and_checks": ["r²SCAN forms and saddles in the DFT code, from a learned potential's search, with the other methods as single points on those structures, scaled to their own lattices. They're at 0 K, with one defect in a small periodic cell. Each migration barrier counts from the lowest state in its own cell, so a boundary that binds the mover can have a higher one than the crystal and still carry more. A migration barrier leaves out the cost of forming the defect. Antisites weren't sought beside a guest, while one of the host's own defects stands for any small group that was found with that atom less or more. Too few measurements could be compared to pass or fail our migration barriers in conducting compounds. The mean error of r²SCAN was 1.56 eV for 3 loosely measured activation energies of guests in films of TiN (205% of their size, with all of ours too high). Such measurements disagree widely, and a film may have open gaps between its grains. "], "members": [{"member": "(011) twin boundary", "r²SCAN": 0.05, "PBEsol": 0.12, "RPBE": 0.03}, {"member": "(110) twin boundary", "r²SCAN": -0.8, "PBEsol": -0.61, "RPBE": -0.69}], "agreement": {"margin": 0.05, "all methods": {"on_each_member's_sign": {"agree": 1, "disagree": 0, "too_close_to_tell": 1}, "on_each_pair's_order": {"agree": 1, "disagree": 0}}, "PBEsol against r²SCAN": {"on_each_member's_sign": {"agree": 1, "disagree": 0, "too_close_to_tell": 1}, "on_each_pair's_order": {"agree": 1, "disagree": 0}, "mean_difference": 0.13, "mean_absolute_difference_as_percent_of_the_mean_size": 30.6, "mean_absolute_difference_in_changes_between_members_as_percent_of_their_mean_size": 14.1}, "RPBE against r²SCAN": {"on_each_member's_sign": {"agree": 1, "disagree": 0, "too_close_to_tell": 1}, "on_each_pair's_order": {"agree": 1, "disagree": 0}, "mean_difference": 0.045, "mean_absolute_difference_as_percent_of_the_mean_size": 15.3, "mean_absolute_difference_in_changes_between_members_as_percent_of_their_mean_size": 15.3}}}]}